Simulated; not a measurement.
{"property": "how strain changes a point defect's energies", "host": "bixbyite Y2O3", "formula": "Y2O3", "defect": "an interstitial H", "symbol": "H_i", "method": "Plane-wave PAW DFT, in a supercell of 160 sites with one k-point away from Γ, Gaussian smearing of 0.01 eV and no symmetry, at 0 K and without vibrations, dispersion or spin–orbit coupling. Each charge starts from its own lowest site, structure and spin, which a search of many sites, rebonded shapes and random moves had found in r²SCAN and HSE06, without strain and with an older build. HSE06 relaxed the atoms to 0.005 eV/Å without strain, and to 0.01 at each strain of the series. DD-r²SCAN and r²SCAN each moved the atoms again, without strain. Each method has its own lattice and elastic constants, and its cutoff's middle is 510 eV in HSE06, 570 eV in DD-r²SCAN and 570 eV in r²SCAN. DD-r²SCAN is a dielectric-dependent global hybrid on r²SCAN, whose 26.7% of exact exchange is the inverse of r²SCAN's optical permittivity. Each relaxed cell was searched for lower electronic states. A strained one starts from the unstrained structure and magnetic order, so another form may come lower under strain. Dipoles come from the stress less the perfect supercell's, averaged over the defect's own symmetry. Charged formation energies have Kumagai and Oba's correction, with r²SCAN's static permittivity and its slope in the strain. Their dipoles take the band edge's own slope, in place of the program's estimated offset.", "known_error": "Against measurements, and as a share of their mean size, HSE06 missed the volumes of 12 dopants in Si, Ge, GaAs and diamond by 20% on average, the pressure shifts of 16 levels in Si, Ge, GaAs and InP by 19%, and the traceless dipoles of 6 defects in Si and diamond by 26%, with every clear sign right. Most of those levels' shifts are largely the band's own. No other host was checked, and so no oxide or nitride.", "definitions": "Strain and stress are positive in tension. The conventional cell's a lies along x and its b in the plane of x and y, and tensors are listed as xx, yy, zz, yz, xz and xy. The elastic dipole is minus the formation energy's slope in the strain, with the atoms' chemical potentials fixed. The relaxation volume is that energy's slope in the pressure, where 1 Å³ is 6.24 meV/GPa. It's the crystal's change of volume at a fixed number of sites. An atom's listed neighbours are only its nearest, and may leave out bonds that are over about a tenth longer. A charged defect's values depend on where its electrons go, and have the Fermi level tied to the valence band's top unless they name the conduction band. Where a strain splits either edge, dipoles and slopes take its mean, while the series takes the highest valence state and the lowest conduction one. Under biaxial strain the crystal is a film on the named plane with a free face, and under uniaxial stress a bar along the named direction with free sides, both by linear elasticity. Slopes are for the printed orientation under each equivalent plane or direction. The series takes at each sign the one that lowers the energy most, as if the defect could turn. Each charge is oriented and turned by itself, so the difference of two charges' printed slopes needn't be a level's. The values hold only for the printed form and its copies under the host's symmetry. Any form on an unlike site or along an unlike bond wasn't strained, though it can lie close in energy and have slopes of the other sign.", "notes": [], "host_crystal": {"space_group": "Ia-3", "a_b_c_Å": {"HSE06": [10.587, 10.587, 10.587], "DD-r²SCAN": [10.566, 10.566, 10.566], "r²SCAN": [10.609, 10.609, 10.609]}, "volume_per_atom_Å3": {"HSE06": 14.83, "DD-r²SCAN": 14.75, "r²SCAN": 14.93}, "bulk_modulus_GPa": {"HSE06": 149, "DD-r²SCAN": 156, "r²SCAN": 149}, "elastic_constants_in_HSE06_GPa": {"C11": 226, "C12": 110, "C44": 76}, "band_gap_eV": {"HSE06": 5.69, "DD-r²SCAN": 6.87, "r²SCAN": 4.67}, "gap_under_pressure_meV_per_GPa": {"HSE06": 28.9, "DD-r²SCAN": 29.2, "r²SCAN": 27.2}, "dipole_to_add_per_unit_charge_for_the_conduction_band_in_HSE06_eV": [4.3, 4.3, 4.3, 0.0, 0.0, 0.0]}, "states": [{"charge": 1, "net_spin_μB": 0, "structure_in_HSE06": {"point_group_within_0.1_Å": "1", "in_words": "One H lies between the sites, with 1 O at 0.98 Å.", "nearest_atoms_Å": ["H 0.00 0.00 0.00", "O -0.62 -0.36 -0.68"]}, "Bader_charges_and_volumes_in_HSE06": "H +0.58 e and 1.8 Å³; the perfect host's O -1.49 e and 16.2 Å³; the perfect host's Y +2.23 e and 12.8 Å³", "elastic_dipole_eV": {"HSE06": [1.4, 4.5, 1.5, -0.8, -0.9, -0.8], "DD-r²SCAN": [1.4, 4.3, 1.5, -1.0, -0.9, -0.8], "r²SCAN": [1.4, 4.3, 1.5, -0.9, -0.9, -0.8]}, "relaxation_volume_Å3": {"HSE06": 2.7, "DD-r²SCAN": 2.5, "r²SCAN": 2.6}, "relaxation_volume_with_the_Fermi_level_at_the_conduction_band_Å3": {"HSE06": 7.3, "DD-r²SCAN": 7.1, "r²SCAN": 7.0}, "slopes_of_the_formation_energy": {"meV_per_%_of_biaxial_strain": {"(0 0 1)": {"HSE06": -44, "DD-r²SCAN": -43, "r²SCAN": -43}, "(0 1 0)": {"HSE06": 15, "DD-r²SCAN": 15, "r²SCAN": 15}, "(1 0 0)": {"HSE06": -46, "DD-r²SCAN": -44, "r²SCAN": -44}}, "meV_per_%_of_strain_under_uniaxial_stress": {"[1 1 0], [0 1 1]": {"HSE06": -9, "DD-r²SCAN": -7, "r²SCAN": -7}, "[1 -1 0]": {"HSE06": -27, "DD-r²SCAN": -27, "r²SCAN": -27}, "[1 0 -1]": {"HSE06": -5, "DD-r²SCAN": -5, "r²SCAN": -5}, "[1 0 1]": {"HSE06": 17, "DD-r²SCAN": 17, "r²SCAN": 17}, "[0 1 -1]": {"HSE06": -28, "DD-r²SCAN": -29, "r²SCAN": -29}}}}, {"charge": -1, "net_spin_μB": 0, "structure_in_HSE06": {"point_group_within_0.1_Å": "3", "in_words": "One H lies between the sites, with 4 Y at 2.30 to 2.31 Å and 6 O at 2.53 to 2.59 Å.", "nearest_atoms_Å": ["H 0.00 0.00 0.00", "Y -1.48 1.13 1.35", "Y -1.13 -1.35 -1.49", "Y 1.35 1.48 -1.13", "Y 1.33 -1.33 1.33", "O 0.45 -0.05 -2.49", "O 0.05 2.49 0.45", "O -2.49 -0.45 0.05", "O 0.05 0.07 2.59", "O 2.59 -0.05 -0.07", "O -0.07 -2.59 0.05"]}, "Bader_charges_and_volumes_in_HSE06": "H -0.67 e and 8.4 Å³", "elastic_dipole_eV": {"HSE06": [3.3, 3.3, 3.3, 0.6, -0.6, 0.6], "DD-r²SCAN": [3.5, 3.5, 3.5, 0.6, -0.6, 0.6], "r²SCAN": [3.3, 3.3, 3.3, 0.6, -0.6, 0.6]}, "relaxation_volume_Å3": {"HSE06": 3.6, "DD-r²SCAN": 3.6, "r²SCAN": 3.5}, "relaxation_volume_with_the_Fermi_level_at_the_conduction_band_Å3": {"HSE06": -1.0, "DD-r²SCAN": -1.1, "r²SCAN": -0.8}, "slopes_of_the_formation_energy": {"meV_per_%_of_biaxial_strain": {"(0 0 1), (0 1 0), (1 0 0)": {"HSE06": -34, "DD-r²SCAN": -35, "r²SCAN": -33}}, "meV_per_%_of_strain_under_uniaxial_stress": {"[1 1 0], [1 0 -1], [0 1 1]": {"HSE06": -20, "DD-r²SCAN": -21, "r²SCAN": -20}, "[1 -1 0], [1 0 1], [0 1 -1]": {"HSE06": -7, "DD-r²SCAN": -7, "r²SCAN": -6}}}}], "levels": [{"transition": "(+1/-1)", "above_the_valence_band_eV": {"HSE06": 3.49, "DD-r²SCAN": 4.16, "r²SCAN": 2.66}, "growth_of_its_distance_from_the_valence_band_meV_per_GPa": {"HSE06": 3, "DD-r²SCAN": 3, "r²SCAN": 3}, "growth_of_its_distance_from_the_conduction_band_meV_per_GPa": {"HSE06": 26, "DD-r²SCAN": 26, "r²SCAN": 24}}], "agreement_of_the_methods": "Each of the defect's volumes and slopes has 3 methods. Of the 14 that aren't close to zero, they agree on every sign, and their range is a median 5% of the largest size. They agree on the order of the charges' volumes.", "series_in_HSE06": {"hydrostatic_pressure": {"volume_change_%": [-1.5, 0.0, 1.5], "pressure_GPa": [2.31, 0.0, -2.16], "band_gap_eV": [5.75, 5.685, 5.621], "charge_+1": {"change_in_formation_energy_meV": [37, 0, -37], "the_same_at_the_conduction_band_meV": [101, 0, -102], "mean_distance_from_H_to_its_1_nearest_O_Å": [0.985, 0.984, 0.983]}, "charge_-1": {"change_in_formation_energy_meV": [51, 0, -50], "mean_distance_from_H_to_its_4_nearest_Y_Å": [2.294, 2.305, 2.316]}, "(+1/-1)_above_the_valence_band_eV": [3.497, 3.49, 3.484]}, "biaxial_strain_on_(0 0 1)_unless_another_is_named": {"strain_%": [-2.0, -1.0, 0.0, 1.0, 2.0], "stress_GPa": [-4.82, -2.34, 0.0, 2.22, 4.31], "volume_change_per_unit_strain": 1.02, "band_gap_eV": [5.732, 5.714, 5.685, 5.617, 5.537], "rise_of_the_valence_top_beyond_its_mean_slope_meV": [33, 13, 0, 23, 56], "charge_+1": {"plane": ["(0 1 0)", "(0 1 0)", null, "(1 0 0)", "(1 0 0)"], "change_in_formation_energy_meV": [-9, -5, 0, -24, -38], "the_same_at_the_conduction_band_meV": [38, 24, 0, -93, -187], "mean_distance_from_H_to_its_1_nearest_O_Å": [0.992, 0.988, 0.984, 0.985, 0.986]}, "charge_-1": {"change_in_formation_energy_meV": [56, 26, 0, -51, -104], "mean_distance_from_H_to_its_4_nearest_Y_Å": [2.289, 2.297, 2.305, 2.313, 2.32]}, "(+1/-1)_above_the_valence_band_eV": [3.523, 3.505, 3.49, 3.476, 3.457]}, "uniaxial_stress_along_[1 1 0]_unless_another_is_named": {"strain_%": [-1.0, 0.0, 1.0], "stress_GPa": [-1.86, 0.0, 1.8], "volume_change_per_unit_strain": 0.41, "band_gap_eV": [5.696, 5.685, 5.658], "rise_of_the_valence_top_beyond_its_mean_slope_meV": [5, 0, 8], "charge_+1": {"direction": ["[1 0 1]", null, "[0 1 -1]"], "change_in_formation_energy_meV": [-13, 0, -21], "the_same_at_the_conduction_band_meV": [-2, 0, -48], "mean_distance_from_H_to_its_1_nearest_O_Å": [0.987, 0.984, 0.983]}, "charge_-1": {"direction": ["[1 -1 0]", null, "[1 1 0]"], "change_in_formation_energy_meV": [2, 0, -28], "mean_distance_from_H_to_its_4_nearest_Y_Å": [2.302, 2.305, 2.308]}, "(+1/-1)_above_the_valence_band_eV": [3.497, 3.49, 3.487]}}, "run_times": ["HSE06 relaxation and search for lower states of the perfect supercell, in the DFT code (160 atoms): 39 s on one H200.", "HSE06 relaxation and search for lower states, in the DFT code, 2 runs (161 atoms): 34 to 40 s each on one H200.", "HSE06 relaxations and searches for lower states under strain of the perfect supercell, in the DFT code, 6 runs (160 atoms): 63 to 134 s each on one H200.", "HSE06 relaxations and searches for lower states under strain of the perfect supercell, in the DFT code, 2 runs (160 atoms): 76 to 123 s each on one H100.", "HSE06 relaxations and searches for lower states under strain, in the DFT code (161 atoms): 259 s on one H100.", "HSE06 relaxations and searches for lower states under strain, in the DFT code (161 atoms): 244 s on one H200.", "DD-r²SCAN relaxation and search for lower states of the perfect supercell, in the DFT code (160 atoms): 51 s on one H200.", "DD-r²SCAN relaxation and search for lower states, in the DFT code (161 atoms): 56 s on one H100.", "DD-r²SCAN relaxation and search for lower states, in the DFT code (161 atoms): 70 s on one H200.", "r²SCAN relaxation and search for lower states of the perfect supercell, in the DFT code (160 atoms): 117 s on 16 vCPUs (AMD EPYC).", "r²SCAN relaxation and search for lower states, in the DFT code, 2 runs (161 atoms): 133 to 136 s each on 16 vCPUs (AMD EPYC)."]}